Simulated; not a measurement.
{"formula": "Mn4GaSe8", "space_group": "F-43m", "property": "Bader charges", "method": {"name": "r²SCAN, with Bader's analysis of the density", "program": "our DFT code", "known_error": "In our tests on over 100 crystals, our DFT code's and VASP's mean charges of an element differed by 0.01 e in the median, and by about 0.3 e at most, in perchlorates, where our DFT code's match a calculation with all the electrons."}, "notes": ["Sites are numbered by element in the order of the structure's list, and are given only where an element's atoms differ by 0.05 e or more.", "A Bader charge is not an oxidation state: in a salt it's usually smaller, and in an alloy it also counts how the atoms share the space.", "Our own script averages the atoms' charges, and gives any maximum of the density on a bond between two like atoms of a non-metal or metalloid to those atoms.", "Electrons between the atoms, as in an electride, count as an atom's unless the density has a maximum there.", "The remaining notes are on the crystal's structure and ground state.", "Without a U, r²SCAN can turn an insulating sulfide or selenide with moments into a metal, as r²SCAN did GaV₄S₈ in our tests, though most such metals had no gap in HSE06 either.", "r²SCAN can give a metal moments that are too large, or that the real one lacks, and can choose the wrong order."], "caution": "The crystal's structure or ground state is in some doubt; see the notes after the results.", "structure": {"cell": {"a": 10.479}, "sites": [["Mn", "16e", 0.3834, 0.3834, 0.3834], ["Ga", "4a", 0, 0, 0], ["Se", "16e", 0.134, 0.134, 0.134], ["Se", "16e", 0.622, 0.622, 0.622]], "relaxed_in": "r²SCAN", "starting_structure": "a guess, made by putting other elements into another crystal's structure, and relaxing or resizing it with learned potentials"}, "values": {"mean_charges_e": {"Mn": 1.18, "Ga": 1.07, "Se": -0.73}, "charges_of_unlike_sites_e": {"Se1": -0.78, "Se2": -0.67}, "mean_basin_volumes_Å3": {"Mn": 10.9, "Ga": 15.3, "Se": 28.6}}, "ground_state": {"method": "r²SCAN", "program": "our DFT code", "energy_above_hull_meV_per_atom": 24, "magnetic_order": "ferromagnetic"}, "notes_on_the_results": {"notes": ["The remaining notes are on the crystal's structure and ground state.", "The Mn ions lie on a symmetry axis and, by a rough count from the net moment, may have their d level partly filled, and no run started from a Jahn–Teller distortion that alternates from ion to ion. So r²SCAN could have missed a gap that needs such a distortion, or an order of the orbitals or charges."]}, "run_times": {"this_property": ["Our DFT code, r²SCAN single point with Bader charges (13 atoms, 7×7×7 k-mesh, spin-polarised): 1.7 min on 4 vCPUs (AMD EPYC)."]}}